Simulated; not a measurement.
{"series": "Light impurities in HfN, at Hf vacancies", "what_changes": "the guest", "about": "These values are gathered from the members' own records, and the series may have further members that aren't given here. A pair of members is compared in the methods that have both. The methods disagree on it if two put it in opposite orders, each by more than any stated margin, and it's otherwise too close to tell if one is within that margin. Signs are counted likewise. A percentage is null where the mean size is within the margin. Agreement between methods doesn't show that they're right.", "quantities": [{"quantity": "the static solution energy from the guest's element, with the removed atom going to its own pure element, in eV", "methods_and_checks": ["Calculated in VASP, in an ideal crystal, at r²SCAN's structures, which began from learned potentials' searches. The other methods are single points. We found no sound measurement for this sort of guest and host, so these values are unchecked."], "members": [{"member": "H", "note": "The guest's element is taken as H₂ gas.", "r²SCAN": 2.57, "r²SCAN+rVV10": 2.79, "PBEsol": 3.09, "RPBE": 2.38}, {"member": "He", "note": "The guest's element is taken as He gas.", "r²SCAN": 2.15, "r²SCAN+rVV10": 2.37, "PBEsol": 2.98, "RPBE": 2.13}, {"member": "B", "note": "The guest's element is taken as α-rhombohedral B.", "r²SCAN": 4.68, "r²SCAN+rVV10": 4.84, "PBEsol": 4.76, "RPBE": 4.17}, {"member": "C", "note": "The guest's element is taken as diamond, which is not its standard state. That vacancy isn't a plain one: with the guest a host atom leaves its site.", "r²SCAN": 4.72, "r²SCAN+rVV10": 5.01, "PBEsol": 5.77, "RPBE": 4.42}, {"member": "O", "note": "The guest's element is taken as O₂ gas.", "r²SCAN": 0.51, "r²SCAN+rVV10": 0.72, "PBEsol": 1.78, "RPBE": 0.85}, {"member": "F", "note": "The guest's element is taken as F₂ gas.", "r²SCAN": -0.08, "r²SCAN+rVV10": 0.1, "PBEsol": 1.21, "RPBE": 0.37}, {"member": "P", "note": "The guest's element is taken as P₂ gas, which is not its standard state. Its own record lists a doubt.", "r²SCAN": 4.23, "r²SCAN+rVV10": 4.25, "PBEsol": 4.63, "RPBE": 4.19}, {"member": "S", "note": "The guest's element is taken as S₂ gas, which is not its standard state. In the lowest interstitial at least one of the host's atoms has left its own site, which may take a high barrier. The values assume that such an atom stays near, though it may go off altogether and leave the guest with a vacancy. By the quicker settings, the guest in the undisturbed crystal lies about 3.2 eV higher, and would have a higher solution energy, a stronger binding to vacancies and perhaps a lower barrier, by up to that much. Its own record lists a doubt.", "r²SCAN": 4.63, "r²SCAN+rVV10": 4.66, "PBEsol": 5.32, "RPBE": 4.67}, {"member": "Cl", "note": "The guest's element is taken as Cl₂ gas. Its own record lists a doubt.", "r²SCAN": 4.87, "r²SCAN+rVV10": 4.89, "PBEsol": 5.71, "RPBE": 5.05}, {"member": "Ar", "note": "The guest's element is taken as Ar gas. Its own record lists a doubt.", "r²SCAN": 7.22, "r²SCAN+rVV10": 7.23, "PBEsol": 7.77, "RPBE": 7.3}, {"member": "Br", "note": "The guest's element is taken as Br₂ gas, which is not its standard state. Its own record lists a doubt.", "r²SCAN": 6.41, "r²SCAN+rVV10": 6.41, "PBEsol": 7.01, "RPBE": 6.45}, {"member": "I", "note": "The guest's element is taken as I₂ gas, which is not its standard state. In the lowest interstitial at least one of the host's atoms has left its own site, which may take a high barrier. The values assume that such an atom stays near, though it may go off altogether and leave the guest with a vacancy. Its own record lists a doubt.", "r²SCAN": 8.67, "r²SCAN+rVV10": 8.6, "PBEsol": 9.1, "RPBE": 8.51}], "agreement": {"margin": 0.03, "all methods": {"on_each_member's_sign": {"agree": 11, "disagree": 1}, "on_each_pair's_order": {"agree": 62, "disagree": 3, "too_close_to_tell": 1}}, "r²SCAN+rVV10 against r²SCAN": {"on_each_member's_sign": {"agree": 11, "disagree": 1}, "on_each_pair's_order": {"agree": 65, "disagree": 1}, "mean_difference": 0.108, "mean_absolute_difference_as_percent_of_the_mean_size": 2.8, "mean_absolute_difference_in_changes_between_members_as_percent_of_their_mean_size": 4.5}, "PBEsol against r²SCAN": {"on_each_member's_sign": {"agree": 11, "disagree": 1}, "on_each_pair's_order": {"agree": 64, "disagree": 2}, "mean_difference": 0.712, "mean_absolute_difference_as_percent_of_the_mean_size": 16.9, "mean_absolute_difference_in_changes_between_members_as_percent_of_their_mean_size": 14.0}, "RPBE against r²SCAN": {"on_each_member's_sign": {"agree": 11, "disagree": 1}, "on_each_pair's_order": {"agree": 63, "disagree": 2, "too_close_to_tell": 1}, "mean_difference": -0.0075, "mean_absolute_difference_as_percent_of_the_mean_size": 4.6, "mean_absolute_difference_in_changes_between_members_as_percent_of_their_mean_size": 10.2}}}, {"quantity": "the static binding energy of an interstitial guest to the vacancy, positive where they attract, in eV", "methods_and_checks": ["Calculated in VASP, in an ideal crystal, at r²SCAN's structures, which began from learned potentials' searches. The other methods are single points. We found no sound measurement for this sort of guest and host, so these values are unchecked."], "members": [{"member": "H", "r²SCAN": 0.28, "r²SCAN+rVV10": 0.32, "PBEsol": 0.63, "RPBE": 0.38}, {"member": "He", "r²SCAN": 3.62, "r²SCAN+rVV10": 3.68, "PBEsol": 3.61, "RPBE": 3.56}, {"member": "B", "r²SCAN+rVV10": 0.38, "PBEsol": 1.35, "RPBE": 0.28}, {"member": "C", "note": "That vacancy isn't a plain one: with the guest a host atom leaves its site.", "r²SCAN+rVV10": 0.85, "PBEsol": 0.94, "RPBE": 0.71}, {"member": "O", "r²SCAN": 0.14, "PBEsol": 0.24, "RPBE": 0.19}, {"member": "F", "r²SCAN": 1.59, "r²SCAN+rVV10": 1.63, "PBEsol": 1.69, "RPBE": 1.58}, {"member": "P", "note": "Its own record lists a doubt.", "r²SCAN": 2.47, "r²SCAN+rVV10": 2.65, "PBEsol": 2.92, "RPBE": 2.26}, {"member": "S", "note": "In the lowest interstitial at least one of the host's atoms has left its own site, which may take a high barrier. The values assume that such an atom stays near, though it may go off altogether and leave the guest with a vacancy. By the quicker settings, the guest in the undisturbed crystal lies about 3.2 eV higher, and would have a higher solution energy, a stronger binding to vacancies and perhaps a lower barrier, by up to that much. Its own record lists a doubt.", "r²SCAN+rVV10": 2.13, "PBEsol": 2.27, "RPBE": 1.7}, {"member": "Cl", "note": "Its own record lists a doubt.", "r²SCAN": 3.95, "r²SCAN+rVV10": 4.15, "PBEsol": 4.12, "RPBE": 3.63}, {"member": "Ar", "note": "Its own record lists a doubt.", "r²SCAN": 8.07, "r²SCAN+rVV10": 8.28, "PBEsol": 8.14, "RPBE": 7.64}, {"member": "Br", "note": "Its own record lists a doubt.", "r²SCAN": 5.11, "r²SCAN+rVV10": 5.33, "PBEsol": 5.34, "RPBE": 4.74}, {"member": "I", "note": "In the lowest interstitial at least one of the host's atoms has left its own site, which may take a high barrier. The values assume that such an atom stays near, though it may go off altogether and leave the guest with a vacancy. Its own record lists a doubt.", "r²SCAN": 7.0, "r²SCAN+rVV10": 7.3, "PBEsol": 7.18, "RPBE": 6.38}]}]}